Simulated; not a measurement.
{"subject": "a clean grain boundary", "material": "NiAl (CsCl type)", "boundary": "Σ77 (8-23)[11-2] symmetric tilt boundary", "method": "Plane-wave PAW DFT in our DFT code, at 0 K, without vibrations or spin–orbit coupling. The cell is a periodic bicrystal of 152 atoms, with two equivalent boundaries about 13 Å apart. r²SCAN relaxed its atoms (to 0.01 eV/Å, from a shaken start in place of the program's test for saddles) and its third vector, with the other two held at r²SCAN's bulk lattice. The boundary's energy is the bicrystal's excess over the perfect crystal, on the same k-points in the plane. The work of separation is the energy to part one boundary into two faces in the same repeat, so it has no plastic work and no larger reconstruction. The faces are as the cut leaves them, and may keep part of the boundary. They may also be rough, or rebuild within that repeat as they relax. r²SCAN relaxed the faces on a coarser mesh, and their energy is on the bicrystal's. The values in PBEsol and RPBE are single points on r²SCAN's structures, scaled evenly to each method's own bulk volume. The bicrystal's mesh has 44 k-points, a Gaussian smearing of 0.15 eV is extrapolated to none, and the smooth cutoff's middle is 480 eV in r²SCAN, 450 eV in PBEsol and 450 eV in RPBE. The search for lower electronic states was on for these energies.", "search": "Potentials only proposed the structures. 4,894 trials, many with annealing, varied the grains' slide and the boundary's number of atoms, in one coincidence cell alone, at the crystal's own composition. Most ran on the learned potential NEP89, and the learned potential PET-MAD ranked the best. The first two searches, which were independent, did not end on the same energy. r²SCAN relaxed 4 candidates, and this is the lowest that ended soundly, or the simplest within 0.003 J/m² plus 0.7% of it. The cut is the weakest that the potential found in 385 trials. It tried flat and wavy cuts, and others from annealing which side each atom goes to, on a fitted count of broken bonds.", "lab_check": "Our energies of conducting compounds' boundaries have no lab check, as we found no usable measurement.", "our_tests": "These are of samples from all our crystals. Of 62 boundaries searched again, about three times as long and from other seeds, 4 fell by 3 to 5% in energy and no other by over 1%. In 30, grains 1.7 times as thick changed the energy by 1.3% on average (at most 6.5%), and the excess volume by 0.03 Å (10% of its mean). Relaxing 13 again, with no symmetry and the program's own tolerances and test for saddles, left 12 within 0.5%, while one grain of the other transformed. On six, VASP's r²SCAN was within 3% of our DFT code's in the work of separation, and in the energy within 4%, or 0.003 J/m² for a twin of 0.02.", "doubts": ["Its work of separation is an upper bound, as a larger repeat or a further search may find a weaker cut."], "geometry": {"relation": "The upper grain is the lower one turned by 180° about the boundary's normal.", "disorientation_deg": 48.5, "lower_grain's_directions": {"x": "[11-2]", "y": "[1 19 10]"}, "r²SCAN_lattice_constants_A": [2.864, 2.864, 2.864], "in_series": ["symmetric tilt about [11-2], at 72.6° (the tilt angle, which is 0° on (1-10))"]}, "boundary_energy_J_m2": {"r²SCAN": 1.3, "PBEsol": 1.193, "RPBE": 1.076}, "work_of_separation_J_m2": {"r²SCAN": 3.57, "PBEsol": 3.73, "RPBE": 2.88}, "agreement": "The methods agree on the sign of the boundary's energy, and span 17% of r²SCAN's value. The methods agree on the sign of the work of separation, and span 24% of r²SCAN's value.", "r²SCAN_plain_faces": {"about": "r²SCAN relaxed the perfect crystal's slab, 14 Å thick or more and in its smallest repeat, at the flat cut on this plane that the potential found weakest. Where the grains' planes differ, it's the mean of their two slabs. The work to those faces is the work of that cleaving less the boundary's energy.", "work_of_cleaving_the_perfect_crystal_J_m2": 4.69, "work_of_separation_to_those_faces_J_m2": 3.39}, "r²SCAN_form": {"about": "A bond joins unlike atoms within 3.1 Å, so any between like atoms go uncounted. An atom is disturbed if its nearest shells, of twelve or more atoms, lie, as a root mean square, over a tenth of the shortest bond from their places in either grain. A hole's radius is the distance from its middle to the nearest nucleus. Counts are for one boundary.", "excess_volume_A3_per_A2": 0.36, "repeat_in_coincidence_cells": 1, "repeat's_area_A2": 72.0, "the_boundary's_plane_is": "no mirror or glide plane", "disturbed_atoms_per_nm2": 47.2, "net_bonds_missing_per_nm2": 19.5, "bonds_cut_in_separation_per_nm2": 29.2, "shortest_distances_A": {"bicrystal": {"Al–Al": 2.68, "Al–Ni": 2.27, "Ni–Ni": 2.34}, "bulk": {"Al–Al": 2.86, "Al–Ni": 2.48, "Ni–Ni": 2.86}}, "roomiest_hole's_radius_A": {"bicrystal": 2.08, "bulk": 1.6}}, "r²SCAN_sites": {"about": "The 12 most disturbed of the boundary's unlike sites, and then the bulk's.", "columns": ["element", "height_over_the_boundary_A", "in_each_repeat", "bonds", "shortest_bond_A", "mean_bond_A", "voronoi_volume_A3", "bader_charge_e"], "rows": [["Ni", 0.03, 1, 6, 2.27, 2.48, 11.4, -2.01], ["Ni", 0.05, 1, 7, 2.32, 2.49, 11.3, -2.11], ["Ni", 1.32, 1, 7, 2.37, 2.51, 12.1, -1.86], ["Al", -0.2, 1, 6, 2.44, 2.56, 13.7, 1.68], ["Ni", 0.02, 1, 7, 2.45, 2.65, 12.3, -1.28], ["Al", 0.63, 1, 8, 2.39, 2.64, 14.3, 1.7], ["Ni", -1.14, 1, 9, 2.4, 2.62, 13.0, -1.96], ["Al", -0.99, 1, 7, 2.27, 2.46, 12.6, 1.83], ["Al", -0.37, 1, 7, 2.5, 2.61, 14.9, 1.59], ["Ni", 0.04, 1, 7, 2.38, 2.56, 12.4, -1.5], ["Ni", -1.22, 1, 6, 2.36, 2.42, 11.6, -1.87], ["Ni", 1.26, 1, 6, 2.27, 2.4, 11.6, -1.99], ["Ni", "bulk", null, 8, 2.48, 2.48, 11.7, -1.94], ["Al", "bulk", null, 8, 2.48, 2.48, 11.7, 1.94]]}, "r²SCAN_other_forms": [{"repeat_in_coincidence_cells": 1, "boundary_energy_J_m2": 1.333, "excess_volume_A3_per_A2": 0.35}, {"repeat_in_coincidence_cells": 1, "boundary_energy_J_m2": 1.344, "excess_volume_A3_per_A2": 0.37}], "r²SCAN_structure": {"about": "The relaxed bicrystal, in Cartesian Å. One boundary lies at z = 12.76, and the other at about 0.", "cell": [[7.015, 0.0, 0.0], [-1.169, 10.259, 0.0], [0.0, 0.0, 25.526]], "atoms": ["Ni 4.07 10.25 0.02", "Ni 1.79 9.40 0.03", "Ni 1.64 3.16 0.04", "Ni 5.30 6.32 0.05", "Al 3.99 4.05 0.31", "Al 3.14 7.52 0.63", "Al 2.96 1.31 1.14", "Ni 6.34 4.41 1.26", "Ni 5.33 8.44 1.32", "Al 1.68 5.18 1.38", "Ni 5.25 2.06 1.48", "Al 0.55 9.07 1.91", "Ni 4.06 5.76 2.09", "Al 0.59 2.58 2.09", "Ni 2.93 9.66 2.25", "Al -0.61 6.52 2.39", "Ni 2.90 3.31 2.51", "Al 6.41 0.16 2.60", "Ni 1.80 7.14 2.87", "Al 5.19 3.90 3.18", "Ni 1.78 0.81 3.32", "Al 4.09 7.82 3.40", "Ni 0.54 4.63 3.57", "Al 4.11 1.44 3.69", "Ni -0.62 8.50 3.88", "Al 2.88 5.28 4.09", "Ni 6.46 2.06 4.22", "Al 1.77 9.15 4.38", "Ni 5.24 5.95 4.58", "Al 1.75 2.79 4.71", "Ni 4.09 9.84 4.81", "Al 0.57 6.64 5.01", "Ni 4.07 3.41 5.24", "Al 0.59 0.22 5.35", "Ni 2.91 7.28 5.56", "Al 6.41 4.08 5.71", "Ni 2.92 0.91 5.85", "Al 5.24 7.96 6.01", "Ni 1.71 4.78 6.18", "Al 5.26 1.56 6.33", "Ni 0.58 8.61 6.49", "Al 4.07 5.41 6.69", "Ni 0.60 2.22 6.82", "Al 2.91 9.29 6.99", "Ni -0.59 6.10 7.13", "Al 2.91 2.92 7.33", "Ni 5.26 9.96 7.41", "Al 1.74 6.77 7.67", "Ni 5.25 3.57 7.86", "Al 1.75 0.32 7.98", "Ni 4.07 7.41 8.14", "Al 0.56 4.24 8.30", "Ni 4.07 1.05 8.43", "Al -0.58 8.12 8.60", "Ni 2.90 4.92 8.84", "Al 6.45 1.68 8.89", "Ni 1.74 8.74 9.19", "Al 5.21 5.56 9.30", "Ni 1.74 2.33 9.36", "Al 4.12 9.43 9.50", "Ni 0.54 6.28 9.77", "Al 4.05 3.01 10.00", "Ni -0.56 10.08 10.20", "Al 2.95 6.85 10.41", "Ni 6.40 3.65 10.42", "Al 2.93 0.54 10.61", "Ni 5.30 7.66 10.65", "Al 1.71 4.33 10.85", "Ni 5.36 1.11 10.87", "Al 0.59 8.23 11.43", "Ni 2.99 8.95 11.54", "Al 0.64 1.83 11.58", "Ni 3.91 4.85 11.62", "Al 6.23 5.73 11.77", "Al 5.25 9.57 12.40", "Al 5.33 2.96 12.56", "Ni 1.78 0.01 12.79", "Ni 4.06 0.86 12.79", "Ni 4.21 7.10 12.80", "Ni 0.54 3.94 12.81", "Al 1.86 6.21 13.08", "Al 2.71 2.74 13.39", "Al 2.88 8.95 13.90", "Ni -0.49 5.85 14.02", "Ni 0.52 1.82 14.08", "Al 4.17 5.08 14.14", "Ni 0.59 8.20 14.25", "Al 5.29 1.18 14.67", "Ni 1.78 4.50 14.85", "Al 5.26 7.68 14.86", "Ni 2.91 0.60 15.01", "Al 6.46 3.74 15.15", "Ni 2.94 6.94 15.27", "Al -0.56 10.10 15.36", "Ni 4.05 3.12 15.64", "Al 0.65 6.36 15.95", "Ni 4.07 9.45 16.08", "Al 1.75 2.44 16.16", "Ni 5.30 5.63 16.33", "Al 1.74 8.82 16.45", "Ni 6.47 1.76 16.65", "Al 2.96 4.98 16.85", "Ni -0.61 8.20 16.98", "Al 4.08 1.11 17.14", "Ni 0.60 4.30 17.34", "Al 4.09 7.47 17.47", "Ni 1.75 0.42 17.57", "Al 5.27 3.62 17.77", "Ni 1.78 6.85 18.00", "Al 5.26 10.04 18.11", "Ni 2.94 2.98 18.32", "Al -0.56 6.18 18.47", "Ni 2.92 9.35 18.62", "Al 0.61 2.30 18.77", "Ni 4.13 5.48 18.94", "Al 0.59 8.69 19.09", "Ni 5.27 1.64 19.25", "Al 1.78 4.85 19.46", "Ni 5.25 8.04 19.59", "Al 2.94 0.97 19.75", "Ni 6.44 4.16 19.90", "Al 2.93 7.34 20.09", "Ni 0.59 0.30 20.17", "Al 4.11 3.49 20.44", "Ni 0.60 6.69 20.63", "Al 4.10 9.94 20.74", "Ni 1.77 2.85 20.91", "Al 5.29 6.02 21.06", "Ni 1.78 9.21 21.20", "Al 6.43 2.14 21.36", "Ni 2.95 5.34 21.61", "Al -0.61 8.58 21.65", "Ni 4.10 1.52 21.96", "Al 0.63 4.70 22.06", "Ni 4.11 7.93 22.13", "Al 1.73 0.83 22.26", "Ni 5.31 3.98 22.54", "Al 1.79 7.25 22.76", "Ni 6.40 0.17 22.96", "Al 2.90 3.41 23.17", "Ni -0.55 6.61 23.19", "Al 2.92 9.72 23.38", "Ni 0.55 2.60 23.41", "Al 4.14 5.93 23.61", "Ni 0.48 9.15 23.64", "Al 5.25 2.03 24.19", "Ni 2.85 1.31 24.31", "Al 5.21 8.43 24.35", "Ni 1.93 5.41 24.39", "Al -0.39 4.53 24.53", "Al 0.59 0.69 25.16", "Al 0.51 7.29 25.32"]}, "run_times": ["search for the boundary's low forms, on the learned potential NEP89 (in LAMMPS) and the learned potential PET-MAD, 4 runs: 634 to 1,965 s each on 16 vCPUs (AMD EPYC).", "r²SCAN relaxation of the bulk, in our DFT code (2 atoms): 13 s on 16 vCPUs (AMD EPYC).", "r²SCAN relaxation of one form of the boundary, with single points of it and of the perfect crystal, in our DFT code, 4 runs (140 to 152 atoms): 212 to 686 s each on 32 vCPUs (AMD EPYC, Intel Xeon).", "r²SCAN single points of the bicrystal and the perfect crystal, in our DFT code, 3 runs (140 to 152 atoms): 1,218 to 1,540 s each on 32 vCPUs (AMD EPYC, Intel Xeon).", "search for the weakest cut, on the learned potential PET-MAD (152 atoms): 98 s on 16 vCPUs (Intel Xeon).", "r²SCAN relaxation and single point of the cleaved cell, in our DFT code, 2 runs (152 atoms): 1,060 to 1,158 s each on 32 vCPUs (AMD EPYC, Intel Xeon).", "search for the weakest cut, by annealing on broken bonds and then on the learned potential PET-MAD (152 atoms): 160 s on 16 vCPUs (Intel Xeon).", "r²SCAN relaxation and single point of the cleaved cell, in our DFT code, 2 runs (86 to 152 atoms): 33 to 73 s each on one H100.", "PBEsol relaxation of the bulk, in our DFT code (2 atoms): 12 s on 16 vCPUs (AMD EPYC).", "PBEsol single points of the bicrystal and the perfect crystal, in our DFT code (152 atoms): 405 s on 32 vCPUs (AMD EPYC).", "PBEsol single point of the cleaved cell, in our DFT code (152 atoms): 30 s on one H100.", "RPBE relaxation of the bulk, in our DFT code (2 atoms): 17 s on 16 vCPUs (AMD EPYC).", "RPBE single points of the bicrystal and the perfect crystal, in our DFT code (152 atoms): 896 s on 32 vCPUs (Intel Xeon).", "RPBE single point of the cleaved cell, in our DFT code (152 atoms): 39 s on one H100.", "search for the perfect crystal's weakest flat cut, on the learned potential PET-MAD (86 atoms): 30 s on 8 vCPUs (Intel Xeon)."]}